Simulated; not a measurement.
{"formula": "Sc3NiIr2", "space_group": "P-3m1", "property": "orbital make-up of the electronic states", "method": {"name": "r²SCAN, with Löwdin's projections of the states", "program": "our DFT code", "known_error": "In our tests on 61 crystals, our DFT code and VASP agreed within 0.05 eV on a centre and 1 point on a share nine times in ten, but another choice of orbitals often changes a share by 10 to 60% of itself, and typically moves a centre by 0.1 eV, or by 0.3 for an early metal's d and 0.7 for a metal's p."}, "notes": ["Our DFT code projects the states on free atoms' orbitals, made orthogonal by Löwdin's method, and our own script averages over energy, so counts and shares are approximate.", "A shell's centre is the mean energy of the middle 80% of its filled states, over all its element's atoms, and its marks are the means around their 10% and 90% points. Its count includes its share of the bonds, so a formally empty shell has one too.", "Energies are from the Fermi level, and states are counted down to −12 eV, or −17 for Sc 3d. A shell may have gaps between its marks, so its centre is a mean and needn't be a level. Weight in a distant band can pull a mark far out, and the centre too.", "Densities of states are of both spins, and are converged to about 5%, except beside narrow peaks and in dips. Those at the Fermi level are averaged over about 0.1 eV, so beside a steep edge they take in its tail.", "The rest of the states lies in shells that aren't named, such as most elements' outer s, or in no orbital, as between the atoms. Most metals' empty p shells aren't projected on, so their neighbours' counts and shares take in part of that weight.", "The d shell of Sc is wide enough to take in part of the neighbours' states, so its weight in the filled states and at the Fermi level can be too high.", "These states are calculated without spin–orbit coupling, which would split Ir 5d."], "caution": "The crystal's structure or ground state is in some doubt; see the notes after the results.", "structure": {"cell": {"a": 4.52, "c": 11.078}, "sites": [["Sc", "2c", 0, 0, 0.2482], ["Sc", "2d", "1/3", "2/3", 0.0827], ["Sc", "2d", "1/3", "2/3", 0.5845], ["Ni", "2d", "1/3", "2/3", 0.8312], ["Ir", "1a", 0, 0, 0], ["Ir", "1b", 0, 0, 0.5], ["Ir", "2d", "1/3", "2/3", 0.3308]], "relaxed_in": "r²SCAN", "starting_structure": "a guess, made by putting other elements into another crystal's structure, and relaxing or resizing it with learned potentials"}, "values": {"filled_shells": {"Sc 3d": {"electrons_per_atom": 1.9, "centre_eV": -2.72, "lower_mark_eV": -4.6, "upper_mark_eV": -0.7}, "Ni 3d": {"electrons_per_atom": 8.9, "centre_eV": -2.03, "lower_mark_eV": -3.2, "upper_mark_eV": -1.2}, "Ir 5d": {"electrons_per_atom": 8.1, "centre_eV": -3.07, "lower_mark_eV": -4.3, "upper_mark_eV": -1.8}}, "states_at_the_fermi_level_per_eV_per_atom": 0.45, "mean_states_per_eV_per_atom_in_ranges_from_the_fermi_level": {"−1.5 to 0 eV": 0.49, "−0.3 to 0 eV": 0.41, "0 to 0.3 eV": 0.42, "0 to 1.5 eV": 0.62}, "shares_at_the_fermi_level_percent": {"Sc 3d": 34, "Ni 3d": 19, "Ir 5d": 17, "the rest": 29}, "states_at_the_fermi_level_per_eV_per_atom_of_its_element": {"Sc 3d": 0.31, "Ni 3d": 0.53, "Ir 5d": 0.23}}, "ground_state": {"method": "r²SCAN", "program": "our DFT code", "energy_above_hull_meV_per_atom": 2, "magnetic_order": "antiferromagnetic"}, "notes_on_the_results": {"notes": ["Within 1.5 eV of the Fermi level the density of states, per eV and atom and averaged over about 0.1 eV, is highest (1.07) at the lower end of that range. Within 1.5 eV of the Fermi level it is lowest (0.36) at −0.65 eV.", "The remaining notes are on the crystal's structure and ground state.", "Only some starts reach its moments, and DFT often gives such a metal moments that the real one lacks, so this one's may not be real."]}, "run_times": {"this_property": ["Our DFT code, r²SCAN single point with density of states (24 atoms, 243 k-points, 867-point k-mesh for the density of states, spin-polarised): 92 s on 16 vCPUs (AMD EPYC)."]}}